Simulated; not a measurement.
{"material": "amorphous Mg₅₃Si₄₇ oxide", "family": "silicate, aluminate and oxynitride glasses", "design": {"Al": 0, "Mg": 53, "Sr": 0, "La": 0, "Y": 0, "Sc": 0, "Ta": 0, "Ti": 0, "nitrogen": 0}, "nominal_atomic_percent": {"Mg": 21.46, "Si": 19.03, "O": 59.51}, "method": "One small cell of this glass, which a learned potential quenched from the melt. r²SCAN in the DFT code relaxed the atoms without spin, in a cell whose volume the potential had set, and HSE06 was run on the result. A gap lies between a cell's highest filled and lowest empty levels at Γ, so tail and defect states count. The formation energy is from the elements' crystals and O₂ and N₂ molecules, with no correction. The quench is many orders of magnitude faster than any real melt's, and the glass has no hydrogen or pores, so a deposited film may be denser or lighter. This composition may crystallise or unmix when it is really melted.", "check_against_measurements": "None of these values has been checked against measurements.", "atoms_in_the_cell": {"Mg": 17, "O": 47, "Si": 15}, "shows_crystalline_order": false, "formation_energy_ev_per_atom": -2.951, "r2scan_gap_ev": 4.598, "hse06_gap_ev": 5.69, "relaxation": {"converged": true, "steps": 4, "energy_change_ev": -0.053, "largest_force_left_ev_per_angstrom": 0.046}, "structure_from_the_learned_potential": {"cubic_cell_side_angstrom": 9.973, "positions_angstrom": {"Mg": [[1.874, 7.152, 1.685], [3.653, 9.044, 4.821], [0.839, 9.898, 5.964], [7.941, 5.016, 5.282], [8.945, 9.072, 8.188], [6.546, 0.011, 3.526], [6.745, 6.283, 8.129], [4.081, 8.461, 9.135], [9.712, 5.322, 8.59], [3.487, 2.075, 3.648], [0.591, 3.602, 5.662], [0.772, 4.113, 1.704], [4.265, 6.465, 6.134], [2.086, 1.088, 0.499], [7.79, 2.655, 3.536], [6.446, 0.308, 8.212], [9.43, 8.541, 3.636]], "O": [[3.605, 9.75, 0.74], [5.694, 3.347, 9.088], [0.763, 3.745, 7.663], [2.049, 1.504, 2.45], [5.228, 8.078, 5.438], [4.522, 0.283, 3.389], [9.87, 0.853, 1.236], [7.242, 6.538, 6.198], [7.883, 4.628, 8.323], [0.177, 0.384, 3.951], [2.848, 0.551, 5.912], [4.331, 2.574, 6.921], [9.839, 5.465, 0.639], [7.589, 6.859, 1.468], [8.84, 7.287, 9.178], [5.509, 8.377, 1.975], [9.74, 2.87, 2.928], [7.467, 1.114, 2.174], [1.426, 3.012, 0.228], [5.637, 7.222, 9.589], [4.378, 5.316, 4.199], [0.596, 8.051, 5.197], [9.219, 0.746, 6.683], [2.318, 3.549, 4.613], [7.228, 2.087, 7.552], [2.37, 1.631, 8.354], [9.952, 7.768, 1.868], [7.604, 8.515, 4.376], [4.781, 3.194, 2.795], [8.656, 3.151, 5.566], [7.077, 1.301, 4.946], [5.358, 5.68, 1.834], [5.173, 5.172, 7.269], [2.053, 5.368, 2.651], [6.925, 4.454, 3.704], [3.196, 4.143, 8.646], [7.847, 0.08, 9.599], [0.917, 6.507, 7.406], [3.237, 7.722, 7.38], [8.108, 2.602, 0.068], [9.867, 5.436, 5.226], [0.938, 9.057, 7.889], [2.991, 8.258, 2.95], [2.39, 6.128, 5.258], [2.222, 7.479, 9.71], [4.542, 0.178, 8.062], [7.189, 8.872, 7.118]], "Si": [[7.293, 3.214, 8.78], [6.011, 7.01, 1.189], [4.073, 9.205, 2.186], [0.87, 6.581, 5.739], [0.465, 1.397, 2.746], [5.429, 4.612, 3.086], [6.846, 8.049, 5.744], [3.546, 1.165, 7.266], [9.069, 6.908, 0.787], [1.805, 7.728, 8.162], [8.282, 1.115, 0.78], [1.867, 3.205, 8.684], [8.082, 1.729, 6.136], [4.615, 3.841, 7.945], [2.755, 5.011, 4.059]]}}, "structure_relaxed_by_dft": {"cubic_cell_side_angstrom": 9.973, "positions_angstrom": {"Mg": [[1.873, 7.149, 1.699], [3.666, 9.046, 4.828], [0.828, 9.884, 5.975], [7.936, 5.009, 5.246], [8.941, 9.066, 8.197], [6.552, 0.018, 3.521], [6.785, 6.311, 8.142], [4.087, 8.444, 9.145], [9.712, 5.308, 8.603], [3.493, 2.089, 3.608], [0.597, 3.607, 5.673], [0.777, 4.13, 1.722], [4.247, 6.463, 6.151], [2.094, 1.095, 0.511], [7.797, 2.65, 3.509], [6.447, 0.312, 8.193], [9.431, 8.537, 3.629]], "O": [[3.598, 9.73, 0.749], [5.698, 3.356, 9.096], [0.759, 3.737, 7.682], [2.043, 1.482, 2.458], [5.229, 8.062, 5.444], [4.522, 0.291, 3.396], [9.877, 0.847, 1.208], [7.263, 6.533, 6.188], [7.889, 4.633, 8.319], [0.136, 0.391, 3.939], [2.839, 0.544, 5.932], [4.334, 2.574, 6.935], [9.85, 5.472, 0.64], [7.597, 6.847, 1.478], [8.83, 7.265, 9.173], [5.527, 8.399, 1.991], [9.745, 2.865, 2.908], [7.476, 1.115, 2.165], [1.436, 3.021, 0.249], [5.656, 7.238, 9.601], [4.385, 5.303, 4.22], [0.603, 8.043, 5.195], [9.218, 0.751, 6.673], [2.323, 3.536, 4.605], [7.224, 2.088, 7.542], [2.378, 1.63, 8.37], [9.951, 7.785, 1.849], [7.604, 8.521, 4.375], [4.744, 3.223, 2.733], [8.664, 3.146, 5.545], [7.072, 1.314, 4.939], [5.33, 5.712, 1.839], [5.178, 5.186, 7.282], [2.052, 5.376, 2.673], [6.91, 4.443, 3.671], [3.186, 4.158, 8.64], [7.835, 0.075, 9.592], [0.897, 6.508, 7.407], [3.228, 7.722, 7.393], [8.107, 2.61, 0.064], [9.868, 5.429, 5.218], [0.934, 9.048, 7.899], [3.003, 8.264, 2.953], [2.39, 6.105, 5.286], [2.203, 7.467, 9.717], [4.544, 0.16, 8.053], [7.19, 8.866, 7.113]], "Si": [[7.293, 3.217, 8.772], [6.022, 7.03, 1.202], [4.081, 9.208, 2.196], [0.868, 6.571, 5.746], [0.454, 1.393, 2.729], [5.41, 4.618, 3.065], [6.849, 8.039, 5.736], [3.552, 1.163, 7.276], [9.069, 6.904, 0.786], [1.799, 7.713, 8.172], [8.281, 1.116, 0.765], [1.874, 3.202, 8.703], [8.081, 1.739, 6.126], [4.619, 3.853, 7.958], [2.761, 5.006, 4.072]]}}, "run_times": ["a learned potential's quench at 7 K/ps in LAMMPS, 4 melts to a run, 4 runs (398 to 400 atoms): 3,096 to 3,736 s each on 4 vCPUs (AMD EPYC).", "a learned potential's quench of 6 small cells in LAMMPS (79 atoms): 187 s on 4 vCPUs (AMD EPYC).", "r²SCAN relaxation, 6 runs (79 atoms): 17 to 35 s each on 16 vCPUs (Intel Xeon).", "r²SCAN single point, 6 runs (79 atoms): 7 to 10 s each on 16 vCPUs (Intel Xeon).", "HSE06 single point, 6 runs (79 atoms): 15 to 33 s each on 16 vCPUs (Intel Xeon)."]}